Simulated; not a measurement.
{"material": "P6₃/mmc Ti₂AlN(0001) on Fd-3m MgSc₂S₄(100)", "family": "metals on semiconductors and insulators", "design": {"substrate": "MgSc2S4", "film": "Ti2AlN", "fit": 1}, "method": "One abrupt interface between two stoichiometric slabs in vacuum, at 0 K, with the film strained to the substrate. Indices are on the axes of each space group's standard setting. Each crystal was relaxed beforehand in r²SCAN+rVV10 in VASP. The learned potential PET-MAD ranked its faces and endings, and with D3 chose the arrangement, and but for magnetic metals and some other magnets set the film's thinning and inner displacements and each slab's far face, which DFT holds as they are. r²SCAN+rVV10 in our DFT code (PAW, 480 eV, dipole correction) relaxed up to 6 Å on each side of the interface, and the same atoms of each slab alone, for up to three pairs of endings. The values are those of the pair with the highest work of separation less the cost of its two cuts, which is the potential's less what the bare slabs gain in DFT. A further search with PET-MAD and D3 then tried MgSc₂S₄(100) ending in a chessboard of its tetrahedral cations, which needs a doubled cell. Its best pair of endings was relaxed in the same way, with its next if that was within 0.5 J/m², unless the potential put them over 1.5 J/m² behind the first search's best. They're ranked against single points of the first search's leading pair on that build, whose relaxed bare film they use where they share it. In that ranking the cuts' costs are from the bare slabs' DFT energies, with the potential's allowance for one face of a slab having relaxed more than the other. Any lead of under 0.4 J/m² then counts as a tie. Band edges are those of the unstrained bulk crystals in HSE06, plus any spin–orbit shift, lined up by the atoms' potentials in each slab's middle, and followed to the interface along any field there.", "check_against_measurements": {"summary": "The barriers were compared with published measurements on 249 pairs, whatever face was measured and with a pair's two barriers related by its measured gap, and were 0.45 eV off for electrons and 0.53 for holes (root mean square), with the largest misses on wide gaps. Their differences between two substrates under one metal beat predicting none, though for electrons only narrowly without the gaps of over 5 eV, but those between two metals on one substrate didn't: they were 0.44 eV off against 0.38, though 70% of those measured at 0.2 eV or more had the right sign. The works were compared with those of 62 pairs, mostly from liquid drops on ceramics or glass and then raised by 28% (the median by which the solid metals' calculated surface energies exceed their liquids' measured surface tensions), and were 0.76 J/m² too high on average, most of all on nitrides, SiC and diamond, and their differences were worse than predicting none (1.04 against 0.54 J/m²). The dipole is unchecked. Where two metals' barriers were calculated to differ by 0.65 eV or more, the measured difference was typically a third of that, so a ranking of metals is the calculation's, and may not hold in real contacts. The 25 electron barriers that were calculated at 0.6 eV or less, with 1.5 eV or more for holes, were 0.5 eV too low on average. About a fifth of the library was added after this comparison: most of its magnets, ordered alloys and semimetals, every crystal of over 24 atoms, and those with Pr, Nd or a noble gas. Eleven electron barriers with those metals, seven of them Cr's, were then 0.77 eV off, or 0.43 without Cr on BN, which was 2.2 eV too low. Three more were stopped unfinished.", "properties": {"electron barrier": {"bar": "missed, with an error in a change of substrate of 0.63 eV, against a bar of 0.40 and 1.31 for predicting no change", "least_change_taken_as_resolved": "0.65 eV"}, "hole barrier": {"bar": "missed, with an error in a change of substrate of 0.80 eV, against a bar of 0.40 and 1.71 for predicting no change", "least_change_taken_as_resolved": "0.8 eV"}}, "failed": {"a barrier's change between two metals on one substrate": "an error of 0.44 eV, against a bar of 0.40 and 0.38 for predicting no change", "work of separation": "an error in a change of 1.04 J/m², against a bar of 0.45 and 0.54 for predicting no change"}}, "known_limit": "Against measurements of liquid metals on crystals with a gap, this method's works of separation did worse than predicting no change. They are those of ideal, clean faces, and can be many times the measured ones, above all on diamond, SiC and nitrides. Our DFT code often warns that a k-mesh, which is shifted off Γ, lacks the crystal's symmetry. For 107 bulk crystals with that warning, the HSE06 gaps were within 0.1 eV of VASP's. Its effect on the slabs is untested.", "warnings": ["Nothing tests how far the two crystals would react in time, or whether this interface could be grown. Other faces, endings or oxygen contents can give very different values."], "caution": "Some of these results are doubtful; see the notes after them.", "substrate": {"formula": "MgSc2S4", "space_group": "Fd-3m", "lattice_lengths_A": [10.634, 10.634, 10.634], "face": "(100)", "cells_in_the_ending": 2, "outer_planes_before_relaxing": "Mg, Sc₄S₈ at 1.3 Å, Mg₂ at 2.7 Å", "on_the_relaxed_bare_face": "each element's outermost atom lies at a depth of 0.0 Å for S, 0.4 Å for Sc and 0.5 Å for Mg", "hse06_gap_eV": 2.61, "r2scan_rvv10_gap_without_spin_orbit_coupling_eV": 1.96, "spin_orbit_coupling_included": false, "bare_ionisation_energy_eV": 6.39, "bare_electron_affinity_eV": 3.78}, "film": {"formula": "Ti2AlN", "space_group": "P6_3/mmc", "lattice_lengths_A": [2.975, 2.975, 13.605], "face": "(0001)", "cells_in_the_ending": 1, "outer_planes_before_relaxing": "Ti, N at 1.2 Å, Ti at 2.3 Å", "on_the_relaxed_bare_face": "each element's outermost atom lies at a depth of 0.0 Å for Ti, 1.1 Å for N and 4.6 Å for Al", "note": "The lattice lengths are the unstrained crystal's, and the bare levels the strained film's.", "bare_work_function_eV": 4.87}, "fit": "15 cells of Ti₂AlN(0001) on 2 of MgSc₂S₄(100), with [25-70] along [001], in 113.1 Å² and 218 atoms; the film is strained by +1.1% and −2.7% in the plane and +0.6% along its normal", "values": {"electron_barrier_eV": 0.13, "hole_barrier_eV": 2.47, "work_of_separation_J_per_m2": 2.27, "shortest_distance_across_A": 2.44, "interface_dipole_eV": 0.95}, "standard_errors": {"electron_barrier_eV": 0.2, "hole_barrier_eV": 0.2, "interface_dipole_eV": 0.2}, "definitions": {"electron_barrier_eV": "The substrate's conduction edge less the Fermi level.", "hole_barrier_eV": "The Fermi level less the substrate's valence edge.", "work_of_separation_J_per_m2": "The energy to part the interface into two relaxed slabs, with the film still strained.", "shortest_distance_across_A": "The shortest distance between an atom of the substrate and one of the film.", "interface_dipole_eV": "How far joining raises the film's levels against the substrate's, from where a common vacuum level puts them.", "standard_errors": "Rough allowances for tied endings, a field in a slab, charge in r²SCAN's bands or a semimetal's gap on the k-mesh. They aren't statistical, and leave out the method's own error."}, "search": ["the learned potential PET-MAD, with D3's dispersion, relaxed 64 placings of 2 pairs of endings in its first search and 32 more in its further one, and has a work of separation of 2.77 J/m² for the reported placing", "MgSc₂S₄(100) is made neutral by a partly filled outer plane, and ends, before relaxing and in 2 cells of its face, in Mg, Sc₄S₈ at 1.3 Å, Mg₂ at 2.7 Å", "Ti₂AlN ends, before relaxing and in one cell of its face, in Ti, N at 1.2 Å, Ti at 2.3 Å"], "other_endings": ["in the same functional, on the earlier build, with MgSc₂S₄ ending in ScS₂, Mg at 1.4 Å, Sc₂S₄ at 2.7 Å (the cut goes through a plane of Sc₂S₄, and leaves it partly filled, with ScS₂) (in 1 cell of its face), which ranks 0.43 J/m² behind: electron barrier 0.25 eV, hole barrier 2.35 eV, dipole −0.69 eV and work of separation 2.41 J/m², with a bare ionisation energy of 7.91 eV for MgSc₂S₄ and Ti–S nearest across (its joined cell's furthest atom, of S, moved 3.72 Å; less sure, for charge in r²SCAN's own bands, a rearranged joined cell, a rearranged bare slab and the start of a reaction or of mixing)", "in the potential alone with Ti₂AlN ending in Al, Ti at 2.2 Å, from a further search, which ranks 1.99 J/m² behind there; it didn't go on to DFT"], "bonding": "shortest distance across 2.44 Å (Ti–S, the film's atom first); contacts within 1.17 times their covalent radii and 0.7 Å of both atoms' shortest: Ti–S 18.6 per nm² at 2.44–2.95 Å, Ti–Sc 7.1 per nm² at 2.79–3.21 Å, Ti–Mg 4.4 per nm² at 2.90–3.05 Å", "structure": {"cell_A": [[7.52, 7.52, 0.0], [-7.52, 7.52, 0.0], [0.0, 0.0, 43.2]], "symbols": "Mg S S S S Sc Sc Sc Sc S S S S Mg Mg S S S S Sc Sc Sc Sc S S S S Mg Mg S S S S Sc Sc Sc Sc S S S S Mg Mg S S S S Sc Sc Sc Sc S S S S Mg Mg S S S S Sc Sc Sc Sc S S S S Mg Mg S S S S Sc Sc Sc Sc S S S S Mg Mg S S S S Sc Sc Sc Sc S S S S Mg Al Ti N Ti Al Ti N Ti Al Ti N Ti Al Ti N Ti Al Ti N Ti Al Ti N Ti Al Ti N Ti Al Ti N Ti Al Ti N Ti Al Ti N Ti Al Ti N Ti Al Ti N Ti Al Ti N Ti Al Ti N Ti Al Ti N Ti Al Ti N Ti Al Ti N Ti Al Ti N Ti Al Ti N Ti Al Ti N Ti Al Ti N Ti Al Ti N Ti Al Ti N Ti Al Ti N Ti Al Ti N Ti Al Ti N Ti Al Ti N Ti Al Ti N Ti Al Ti N Ti Al Ti N Ti", "substrate_atoms": 98, "positions_from_the_learned_potential_A": [[-2.41, 3.77, 6.99], [-0.02, 9.16, 6.74], [-0.03, 13.4, 6.75], [-0.21, 1.84, 6.74], [-0.22, 5.67, 6.74], [5.6, 7.47, 7.12], [1.73, 7.43, 7.12], [-1.92, 7.57, 7.12], [-5.79, 7.61, 7.12], [-3.82, 5.79, 6.96], [3.71, 9.26, 6.96], [3.68, 5.83, 7.01], [-3.84, 9.22, 7.01], [-0.02, 11.27, 7.98], [0.31, 3.75, 8.12], [1.97, 7.49, 9.57], [-2.04, 7.5, 9.59], [-5.55, 7.55, 9.58], [5.48, 7.54, 9.59], [3.69, 9.41, 9.55], [3.79, 5.61, 9.52], [-3.73, 9.43, 9.52], [-3.83, 5.64, 9.55], [-1.94, 11.28, 9.62], [1.95, 11.28, 9.62], [-1.98, 3.76, 9.5], [2.04, 3.76, 9.69], [-0.03, 7.53, 10.93], [7.49, 7.51, 10.93], [-3.76, 5.53, 12.13], [-3.76, 9.51, 12.13], [3.76, 5.53, 12.13], [3.76, 9.51, 12.13], [1.88, 3.76, 12.21], [-1.88, 3.76, 12.21], [1.88, 11.28, 12.21], [-1.88, 11.28, 12.21], [0.0, 9.51, 12.29], [0.0, 5.53, 12.29], [0.0, 1.99, 12.29], [-0.0, 13.05, 12.29], [-3.76, 7.52, 13.54], [3.76, 7.52, 13.54], [-1.77, 3.76, 14.79], [1.77, 11.28, 14.79], [-1.77, 11.28, 14.79], [1.77, 3.76, 14.79], [0.0, 5.64, 14.87], [0.0, 1.88, 14.87], [-0.0, 13.16, 14.87], [-0.0, 9.4, 14.87], [-5.75, 7.52, 14.95], [-1.77, 7.52, 14.95], [1.77, 7.52, 14.95], [5.75, 7.52, 14.95], [-3.76, 3.76, 16.2], [3.76, 3.76, 16.2], [-0.0, 9.29, 17.45], [0.0, 13.27, 17.45], [0.0, 1.77, 17.45], [0.0, 5.75, 17.45], [5.64, 7.52, 17.53], [1.88, 7.52, 17.53], [-1.88, 7.52, 17.53], [-5.64, 7.52, 17.53], [-3.76, 5.75, 17.6], [3.76, 9.29, 17.6], [3.76, 5.75, 17.6], [-3.76, 9.29, 17.6], [0.01, 11.28, 18.8], [0.01, 3.76, 18.77], [2.01, 7.54, 20.16], [-2.08, 7.49, 20.16], [-5.51, 7.49, 20.29], [5.63, 7.47, 20.16], [3.85, 9.38, 20.11], [3.8, 5.71, 20.08], [-3.78, 9.4, 20.13], [-3.79, 5.6, 20.08], [-2.03, 11.28, 20.2], [2.02, 11.24, 20.21], [-1.96, 3.82, 20.2], [2.05, 3.81, 20.11], [-0.05, 7.42, 21.38], [5.8, 7.67, 22.61], [-3.87, 5.11, 23.3], [-3.92, 9.76, 23.08], [3.72, 5.8, 23.13], [3.9, 9.32, 22.61], [1.91, 4.04, 22.54], [-1.8, 3.68, 22.68], [1.62, 10.4, 22.55], [-1.99, 11.38, 22.67], [-0.61, 9.15, 23.05], [0.15, 5.76, 23.19], [0.22, 2.27, 23.16], [0.31, 12.49, 23.29], [-5.65, 7.1, 22.66], [-2.54, 10.85, 36.46], [-2.54, 9.16, 34.22], [-1.04, 9.99, 33.05], [-2.54, 10.82, 31.88], [-2.54, 9.13, 29.66], [-2.55, 10.8, 27.44], [-1.03, 9.98, 26.28], [-2.48, 9.17, 25.02], [3.48, 5.84, 36.46], [3.47, 4.15, 34.22], [-2.54, 12.49, 33.05], [3.47, 5.8, 31.88], [3.47, 4.12, 29.66], [3.46, 5.8, 27.42], [-2.55, 12.48, 26.32], [3.53, 4.1, 25.02], [1.97, 8.35, 36.46], [1.97, 6.65, 34.22], [3.47, 7.48, 33.05], [1.97, 8.31, 31.88], [1.97, 6.63, 29.66], [1.99, 8.27, 27.4], [3.47, 7.47, 26.19], [1.99, 6.56, 24.97], [-4.04, 8.35, 36.46], [-4.05, 6.65, 34.22], [-2.54, 7.48, 33.05], [-4.05, 8.31, 31.88], [-4.05, 6.63, 29.66], [-4.04, 8.33, 27.42], [-2.54, 7.5, 26.28], [-4.08, 6.66, 25.16], [1.97, 3.33, 36.46], [-5.55, 9.16, 34.22], [-4.05, 9.99, 33.05], [1.97, 3.3, 31.88], [-5.55, 9.13, 29.66], [1.98, 3.3, 27.39], [-4.04, 9.97, 26.22], [-5.57, 9.12, 24.96], [0.47, 5.84, 36.46], [0.46, 4.15, 34.22], [1.97, 4.97, 33.05], [0.47, 5.8, 31.88], [0.46, 4.12, 29.66], [0.48, 5.81, 27.41], [1.97, 4.96, 26.22], [0.4, 4.08, 25.06], [-1.03, 8.35, 36.46], [-1.04, 6.65, 34.22], [0.47, 7.48, 33.05], [-1.04, 8.31, 31.88], [-1.04, 6.63, 29.66], [-1.02, 8.3, 27.42], [0.48, 7.45, 26.2], [-1.06, 6.64, 25.12], [-5.55, 5.84, 36.46], [1.97, 11.67, 34.22], [-4.05, 4.97, 33.05], [-5.55, 5.8, 31.88], [1.97, 11.64, 29.66], [-5.55, 5.82, 27.48], [-4.08, 5.01, 26.37], [1.97, 11.72, 25.11], [0.47, 0.83, 36.46], [0.46, 14.17, 34.22], [-5.55, 7.48, 33.05], [0.47, 0.79, 31.88], [0.46, 14.15, 29.66], [0.46, 0.8, 27.44], [-5.57, 7.5, 26.31], [0.44, 14.16, 25.15], [-1.03, 3.33, 36.46], [-1.04, 1.64, 34.22], [0.47, 2.47, 33.05], [-1.04, 3.3, 31.88], [-1.04, 1.61, 29.66], [-1.03, 3.3, 27.46], [0.47, 2.45, 26.27], [-1.07, 1.63, 25.14], [-2.54, 5.84, 36.46], [-2.54, 4.15, 34.22], [-1.04, 4.97, 33.05], [-2.54, 5.8, 31.88], [-2.54, 4.12, 29.66], [-2.53, 5.84, 27.47], [-1.03, 4.99, 26.3], [-2.59, 4.18, 25.29], [-1.03, 13.36, 36.46], [-1.04, 11.67, 34.22], [0.47, 12.49, 33.05], [-1.04, 13.32, 31.88], [-1.04, 11.64, 29.66], [-1.05, 13.33, 27.49], [0.49, 12.52, 26.37], [-0.99, 11.7, 25.26], [4.98, 8.35, 36.46], [4.98, 6.65, 34.22], [6.48, 7.48, 33.05], [4.98, 8.31, 31.88], [4.98, 6.63, 29.66], [4.94, 8.3, 27.43], [6.47, 7.48, 26.33], [4.99, 6.61, 25.15], [3.48, 10.85, 36.46], [3.47, 9.16, 34.22], [4.98, 9.99, 33.05], [3.47, 10.82, 31.88], [3.47, 9.13, 29.66], [3.46, 10.81, 27.47], [4.97, 9.98, 26.32], [3.47, 9.2, 25.01], [0.47, 10.85, 36.46], [0.46, 9.16, 34.22], [1.97, 9.99, 33.05], [0.47, 10.82, 31.88], [0.46, 9.13, 29.66], [0.47, 10.81, 27.48], [2.0, 10.01, 26.32], [0.56, 9.18, 25.18]], "relaxed_positions_A": [[-2.41, 3.77, 6.99], [-0.02, 9.16, 6.74], [-0.03, 13.4, 6.75], [-0.21, 1.84, 6.74], [-0.22, 5.67, 6.74], [5.6, 7.47, 7.12], [1.73, 7.43, 7.12], [-1.92, 7.57, 7.12], [-5.79, 7.61, 7.12], [-3.82, 5.79, 6.96], [3.71, 9.26, 6.96], [3.68, 5.83, 7.01], [-3.84, 9.22, 7.01], [-0.02, 11.27, 7.98], [0.31, 3.75, 8.12], [1.97, 7.49, 9.57], [-2.04, 7.5, 9.59], [-5.55, 7.55, 9.58], [5.48, 7.54, 9.59], [3.69, 9.41, 9.55], [3.79, 5.61, 9.52], [-3.73, 9.43, 9.52], [-3.83, 5.64, 9.55], [-1.94, 11.28, 9.62], [1.95, 11.28, 9.62], [-1.98, 3.76, 9.5], [2.04, 3.76, 9.69], [-0.03, 7.53, 10.93], [7.49, 7.51, 10.93], [-3.76, 5.53, 12.13], [-3.76, 9.51, 12.13], [3.76, 5.53, 12.13], [3.76, 9.51, 12.13], [1.88, 3.76, 12.21], [-1.88, 3.76, 12.21], [1.88, 11.28, 12.21], [-1.88, 11.28, 12.21], [0.0, 9.51, 12.29], [0.0, 5.53, 12.29], [0.0, 1.99, 12.29], [0.0, 13.05, 12.29], [-3.76, 7.52, 13.54], [3.76, 7.52, 13.54], [-1.77, 3.76, 14.79], [1.77, 11.28, 14.79], [-1.77, 11.28, 14.79], [1.77, 3.76, 14.79], [0.0, 5.64, 14.87], [0.0, 1.88, 14.87], [0.0, 13.16, 14.87], [0.0, 9.4, 14.87], [-5.75, 7.52, 14.95], [-1.77, 7.52, 14.95], [1.77, 7.52, 14.95], [5.75, 7.52, 14.95], [-3.76, 3.76, 16.2], [3.76, 3.76, 16.2], [0.0, 9.29, 17.45], [0.0, 13.27, 17.45], [0.0, 1.77, 17.45], [0.0, 5.75, 17.45], [5.64, 7.52, 17.53], [1.88, 7.52, 17.53], [-1.88, 7.52, 17.53], [-5.64, 7.52, 17.53], [-3.76, 5.75, 17.6], [3.76, 9.29, 17.6], [3.76, 5.75, 17.6], [-3.76, 9.29, 17.6], [0.0, 11.29, 18.82], [0.01, 3.76, 18.78], [1.98, 7.53, 20.13], [-2.06, 7.47, 20.13], [-5.53, 7.46, 20.24], [5.62, 7.48, 20.14], [3.85, 9.39, 20.15], [3.79, 5.7, 20.12], [-3.8, 9.39, 20.2], [-3.79, 5.58, 20.09], [-2.03, 11.28, 20.17], [2.0, 11.22, 20.19], [-1.97, 3.82, 20.17], [2.03, 3.81, 20.1], [-0.05, 7.4, 21.42], [5.81, 7.67, 22.59], [-3.9, 5.08, 23.27], [-3.94, 9.59, 22.97], [3.75, 5.77, 23.13], [3.89, 9.32, 22.61], [1.93, 3.99, 22.56], [-1.78, 3.67, 22.67], [1.63, 10.47, 22.58], [-2.02, 11.32, 22.65], [-0.59, 9.19, 23.02], [0.18, 5.74, 23.21], [0.22, 2.22, 23.17], [0.23, 12.55, 23.29], [-5.57, 7.2, 22.66], [-2.53, 10.85, 36.52], [-2.53, 9.16, 34.28], [-1.03, 9.98, 33.11], [-2.53, 10.81, 31.93], [-2.53, 9.13, 29.72], [-2.55, 10.8, 27.46], [-1.0, 9.99, 26.3], [-2.46, 9.18, 25.0], [3.49, 5.84, 36.52], [3.48, 4.14, 34.28], [-2.53, 12.49, 33.11], [3.48, 5.8, 31.93], [3.48, 4.12, 29.72], [3.47, 5.82, 27.47], [-2.54, 12.5, 26.34], [3.53, 4.13, 25.08], [1.98, 8.34, 36.52], [1.98, 6.65, 34.28], [3.48, 7.48, 33.11], [1.98, 8.31, 31.93], [1.98, 6.62, 29.72], [1.99, 8.29, 27.43], [3.48, 7.49, 26.21], [2.0, 6.58, 24.99], [-4.03, 8.34, 36.52], [-4.04, 6.65, 34.28], [-2.53, 7.48, 33.11], [-4.04, 8.31, 31.93], [-4.04, 6.62, 29.72], [-4.03, 8.35, 27.43], [-2.53, 7.51, 26.27], [-4.06, 6.67, 25.17], [1.98, 3.33, 36.52], [-5.54, 9.16, 34.28], [-4.04, 9.98, 33.11], [1.98, 3.29, 31.93], [-5.54, 9.13, 29.72], [1.99, 3.3, 27.43], [-4.03, 9.98, 26.23], [-5.57, 9.15, 25.0], [0.48, 5.84, 36.52], [0.47, 4.14, 34.28], [1.98, 4.97, 33.11], [0.47, 5.8, 31.93], [0.47, 4.12, 29.72], [0.49, 5.82, 27.45], [1.98, 4.97, 26.25], [0.42, 4.09, 25.1], [-1.02, 8.34, 36.52], [-1.03, 6.65, 34.28], [0.48, 7.48, 33.11], [-1.03, 8.31, 31.93], [-1.03, 6.62, 29.72], [-1.02, 8.32, 27.45], [0.49, 7.47, 26.23], [-1.03, 6.64, 25.14], [-5.54, 5.84, 36.52], [1.98, 11.66, 34.28], [-4.04, 4.97, 33.11], [-5.54, 5.8, 31.93], [1.98, 11.64, 29.72], [-5.55, 5.85, 27.51], [-4.07, 5.04, 26.4], [1.97, 11.74, 25.14], [0.48, 0.82, 36.52], [0.47, 14.17, 34.28], [-5.54, 7.48, 33.11], [0.47, 0.79, 31.93], [0.47, 14.14, 29.72], [0.47, 0.81, 27.48], [-5.55, 7.51, 26.31], [0.44, 14.19, 25.15], [-1.02, 3.33, 36.52], [-1.03, 1.64, 34.28], [0.48, 2.46, 33.11], [-1.03, 3.29, 31.93], [-1.03, 1.61, 29.72], [-1.02, 3.32, 27.5], [0.46, 2.46, 26.3], [-1.07, 1.64, 25.16], [-2.53, 5.84, 36.52], [-2.53, 4.14, 34.28], [-1.03, 4.97, 33.11], [-2.53, 5.8, 31.93], [-2.53, 4.12, 29.72], [-2.53, 5.85, 27.51], [-1.04, 5.0, 26.33], [-2.59, 4.19, 25.29], [-1.02, 13.36, 36.52], [-1.03, 11.66, 34.28], [0.48, 12.49, 33.11], [-1.03, 13.32, 31.93], [-1.03, 11.64, 29.72], [-1.04, 13.35, 27.53], [0.5, 12.55, 26.4], [-0.99, 11.7, 25.28], [4.99, 8.34, 36.52], [4.99, 6.65, 34.28], [6.49, 7.48, 33.11], [4.99, 8.31, 31.93], [4.99, 6.62, 29.72], [4.95, 8.32, 27.46], [6.47, 7.49, 26.34], [4.98, 6.63, 25.17], [3.49, 10.85, 36.52], [3.48, 9.16, 34.28], [4.99, 9.98, 33.11], [3.48, 10.81, 31.93], [3.48, 9.13, 29.72], [3.47, 10.83, 27.5], [4.97, 10.0, 26.34], [3.48, 9.22, 25.03], [0.48, 10.85, 36.52], [0.47, 9.16, 34.28], [1.98, 9.98, 33.11], [0.47, 10.81, 31.93], [0.47, 9.13, 29.72], [0.49, 10.83, 27.52], [2.0, 10.02, 26.33], [0.56, 9.19, 25.19]], "largest_force_eV_per_A": 0.073}, "notes_on_the_results": {"warnings": ["MgSc₂S₄'s bare levels, and so the dipole, are those of its partly filled plane, and may be far from a real surface's. So may the line-up, where the crystals hardly bond.", "The Fermi level has reached r²SCAN's own conduction band, whose carriers hold it back, so the barriers are less sure. The edges are read just behind the relaxed atoms.", "The joined cell has rearranged, moving an atom of Mg in MgSc₂S₄ by 2.4 Å, and another search could end elsewhere.", "Alone, the slab of MgSc₂S₄ has rearranged, moving an atom of Mg by 2.6 Å, much as in the joined cell. Its bare levels are that slab's, and the work is measured against it.", "The comparison with measurements was made on an earlier build than this pair's runs, and wasn't repeated on theirs."]}, "run_times": ["structure search with the learned potential PET-MAD and D3 (218 atoms): 629 s on 16 vCPUs (AMD EPYC).", "r²SCAN+rVV10 potentials and edges of a bulk crystal in our DFT code (14 atoms): 10 s on 16 vCPUs (AMD EPYC).", "HSE06 band edges of a bulk crystal in our DFT code (14 atoms): 12 s on 16 vCPUs (AMD EPYC).", "r²SCAN+rVV10 relaxation of a slab in our DFT code, 3 runs (98 to 218 atoms): 143 to 1,659 s each on 16 vCPUs (Intel Xeon).", "r²SCAN+rVV10 single point of a slab in our DFT code (218 atoms): 493 s on 60 vCPUs (AMD EPYC).", "r²SCAN+rVV10 single point of a slab in our DFT code, 2 runs (98 to 120 atoms): 79 to 156 s each on 16 vCPUs (Intel Xeon).", "structure search with the learned potential PET-MAD and D3 (218 atoms): 486 s on 16 vCPUs (AMD EPYC).", "r²SCAN+rVV10 single point of a slab in our DFT code, 2 runs (218 atoms): 519 to 554 s each on 32 vCPUs (Intel Xeon).", "r²SCAN+rVV10 single point of a slab in our DFT code, 3 runs (98 to 120 atoms): 62 to 474 s each on 16 vCPUs (AMD EPYC, Intel Xeon).", "potentials and band edges of a bulk crystal in our DFT code, in r²SCAN+rVV10 (14 atoms): 8 s on 16 vCPUs (Intel Xeon).", "r²SCAN+rVV10 relaxation of a slab in our DFT code (218 atoms): 349 s on 32 vCPUs (AMD EPYC).", "r²SCAN+rVV10 relaxation of a slab in our DFT code (98 atoms): 46 s on 16 vCPUs (AMD EPYC).", "energies of bare slabs, with their faces cut and relaxed, in the learned potential PET-MAD with D3 (98 atoms): 62 s on 4 vCPUs (AMD EPYC).", "HSE06 band edges of MgSc₂S₄, at listed points and over the zone, in our DFT code (14 atoms): 20 s on 16 vCPUs (Intel Xeon)."]}